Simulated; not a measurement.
{"property": "local vibrational modes of a defect", "host": "wurtzite ZnO", "formula": "ZnO", "defect": "Si on a site of Zn", "symbol": "Si_Zn", "charge": "+2", "space_group_of_the_host": "P6_3mc", "series": ["Local modes of an atom on a site of Zn in wurtzite ZnO", "Local modes of Si_Zn in wurtzite ZnO, by charge", "Local modes of Si_Zn(+2) across hosts"], "method": "Every value is calculated by DFT, and not measured, in the plane-wave PAW program VASP 6.6.1, and is in the meta-GGA r²SCAN unless it's under another method's name. The cell has 72 sites, on the lattice of r²SCAN in our DFT code, with one mean-value k-point, a cutoff of 500 eV and the PAW files O_GW_new, Si and Zn_GW. Its charge has a uniform background, and its forces no correction for that. Each run began with a rough one in PBEsol, from neutral atoms, whose mismatch in charge can set off a BRMIX warning there. The form and spin that it starts from were the lowest at this charge in HSE06, in a search of many sites, shapes and spins in our DFT code, on an earlier build, in which this charge is stable for some Fermi levels. That leaves out states whose carrier spreads into the host's bands. Such a search misses a lower form in about 4% of cases. r²SCAN relaxed that start, and moved the light atom (Si#1) by ±0.02 Å along three axes. The other force constants began as the perfect supercell's in r²SCAN, with guessed springs for new bonds. Those that a local mode needs were then calculated, by further moves along it, until at least 95% of it lay along calculated moves. That analysis is by our own code. To compare methods, the screened hybrid HSE06 and the GGAs PBEsol and RPBE were each set to relax the defect in that cell, and to move it there along the highest of those modes, up to three (only the highest of a degenerate set), allowing for a small change in their shape. All keep that one lattice. Each method's own would change its values. There is no dispersion term, spin–orbit coupling, temperature or zero-point expansion of the lattice.", "lab_check": "For modes of heavier atoms, r²SCAN passed a check against 45 measured lines in semiconductors, with none in an oxide. It found no mode for one. Its harmonic values of the rest were 2.0% off on average and 9% at worst, and its changes between defects in one host were 8% off, with the right sign in 269 of the 270 that were over 3%. HSE06 was about 2% off, and PBEsol and RPBE 3 to 4% too low. Over both H and heavier atoms, 45 isotope shifts were 4.6% off. Most of the measured lines were read in abstracts, reviews and tables, and no mode in a gap of the host's bands was among them.", "known_error": "In 95 defects in oxides, nitrides and other crystals with wide gaps, a cell of about twice this size changed local modes by 0.5% on average and 2.6% at most, but for one that relaxed otherwise. A 2×2×2 k-mesh changed those of about 120 defects by 0.2% on average and 3% at most. Harder PAW files at 950 eV changed 115 defects' modes by 0.5% on average and 7% at most. Moving every atom changed three defects' by at most 0.2%. A mode near a band's edge can count as local in one cell and not in another, and one can be missed if it's weakly localised, above all in a gap, or if it lies mostly on a displaced neighbour. Under 1,000 cm⁻¹ HSE06's values, which come from its forces, are now and then rough. ", "definitions": "A local mode here lies outside the perfect crystal's phonon bands (over 1% above their top, or in a gap and 2.5% clear of them), and has at least 30% of its kinetic energy on the light atoms and their neighbours. The defect's other atoms may have modes of their own, which are given apart, and only where they were calculated and lie over 2% above the bands. The point group is that of the atoms within about 3 Å of the defect, to 0.05 Å. Modes that it makes degenerate are given as one, at their mean, since the cell's shape and its k-points can split them, and can lower the point group too. Wavenumbers are harmonic unless they're called anharmonic, and are for each element's commonest isotope. Whether a mode shows in infrared absorption or Raman scattering isn't calculated. A light atom's force constants and own wavenumbers are with every other atom held, along its three principal axes, and aren't lines of a spectrum. Its quartiles are those of the wavenumbers among which its kinetic energy along that axis is shared once all atoms move. Inside the host's bands these are rough, since they rest mostly on the perfect crystal's force constants, and are no sharp lines. A small v is a vacancy.", "structure_in_r²SCAN": {"shape": "One Si lies on a 4-fold site of Zn, with 4 O at 1.66 to 1.67 Å.", "point_group": "C3v", "atoms_Å": {"Si#1": "0.000 0.000 0.000", "O#2": "1.364 -0.782 -0.538", "O#3": "0.001 1.572 -0.540", "O#4": "-1.361 -0.786 -0.541", "O#5": "-0.002 0.003 1.665"}, "largest_force_left_eV/Å": 0.009}, "electrons_in_r²SCAN": {"net_spin_μB": 0, "least_gap_within_one_spin_at_the_k_point_eV": 2.28, "energies_of_other_net_spins_above_it_unrelaxed_eV": {"2 μB": 2.26}}, "top_of_the_host's_phonon_bands_in_r²SCAN": "584 cm⁻¹, from the force constants of a perfect cell of 140 sites. Those lack the long-range field of the longest longitudinal optical waves, which may lie higher, or in a gap. Without that field a gap among the optical bands can also close, and a mode in it then isn't listed.", "local_modes": [{"r²SCAN_wavenumber_cm⁻¹": 832, "degeneracy": 2, "split_in_this_cell_into_cm⁻¹": [833, 831], "lies": "43% above the host's phonon bands", "shares_of_its_kinetic_energy": {"Si#1": 0.45, "O#3": 0.17, "O#2": 0.17, "O#4": 0.17}, "isotopes_in_r²SCAN": [{"change": "³⁰Si in place of ²⁸Si at Si#1", "wavenumber_cm⁻¹": 820, "shift_cm⁻¹": -12.6}], "by_method_cm⁻¹": {"r²SCAN": 833, "HSE06": 849, "PBEsol": 806, "RPBE": 828, "r²SCAN on a shifted 2×2×2 k-mesh": 833}, "methods'_range_as_%_of_their_mean": 5.2}, {"r²SCAN_wavenumber_cm⁻¹": 822, "degeneracy": 1, "lies": "41% above the host's phonon bands", "motion": "It mainly stretches O#5–Si#1.", "shares_of_its_kinetic_energy": {"Si#1": 0.45, "O#5": 0.39, "O#2": 0.05, "O#4": 0.05, "O#3": 0.04}, "moves_for_a_longest_of_1": {"Si#1": "0.01 -0.01 -0.81", "O#2": "-0.28 0.16 0.15", "O#3": "0.00 -0.31 0.15", "O#4": "0.27 0.16 0.15", "O#5": "0.00 0.00 1.00"}, "changes_of_bonds_with_those_moves": {"Si#1–O#4": -0.61, "Si#1–O#2": -0.63, "Si#1–O#3": -0.59, "Si#1–O#5": 1.81}, "direction_of_Si#1's_move": "1° from the c axis", "isotopes_in_r²SCAN": [{"change": "³⁰Si in place of ²⁸Si at Si#1", "wavenumber_cm⁻¹": 810, "shift_cm⁻¹": -12.2}, {"change": "¹⁸O in place of ¹⁶O at O#5", "wavenumber_cm⁻¹": 808, "shift_cm⁻¹": -13.7}], "by_method_cm⁻¹": {"r²SCAN": 822, "HSE06": 836, "PBEsol": 796, "RPBE": 817, "r²SCAN on a shifted 2×2×2 k-mesh": 824}, "methods'_range_as_%_of_their_mean": 4.9}, {"r²SCAN_wavenumber_cm⁻¹": 771, "degeneracy": 1, "lies": "32% above the host's phonon bands", "motion": "It's mostly a motion of other atoms, with under a tenth of its kinetic energy on Si#1.", "shares_of_its_kinetic_energy": {"O#5": 0.26, "O#4": 0.25, "O#3": 0.24, "O#2": 0.24}, "moves_for_a_longest_of_1": {"O#2": "0.79 -0.46 -0.32", "O#3": "0.00 0.92 -0.32", "O#4": "-0.80 -0.47 -0.32", "O#5": "0.00 0.00 1.00"}, "changes_of_bonds_with_those_moves": {"Si#1–O#4": 0.98, "Si#1–O#2": 0.97, "Si#1–O#3": 0.97, "Si#1–O#5": 1.01}, "by_method_cm⁻¹": {"r²SCAN": 771, "HSE06": 784, "PBEsol": 738, "RPBE": 762, "r²SCAN on a shifted 2×2×2 k-mesh": 770}, "methods'_range_as_%_of_their_mean": 6.1}], "light_atoms_in_r²SCAN": [{"atom": "Si#1", "neighbours_Å": {"O#4": 1.662, "O#2": 1.662, "O#3": 1.662, "O#5": 1.665}, "principal_axes": [{"axis": "-0.96 -0.29 0.00", "force_constant_eV/Å²": 39.3, "own_wavenumber_cm⁻¹": 618, "quartiles_cm⁻¹": [250, 520, 830]}, {"axis": "-0.29 0.96 0.01", "force_constant_eV/Å²": 39.2, "own_wavenumber_cm⁻¹": 617, "quartiles_cm⁻¹": [260, 510, 830]}, {"axis": "0.00 -0.01 1.00", "force_constant_eV/Å²": 38.0, "own_wavenumber_cm⁻¹": 607, "quartiles_cm⁻¹": [250, 510, 820]}]}], "bonds_by_method_Å": {"mean from Si#1 to O#4, O#2, O#3 and O#5": {"r²SCAN": 1.663, "HSE06": 1.659, "PBEsol": 1.675, "RPBE": 1.668, "r²SCAN on a shifted 2×2×2 k-mesh": 1.663}}, "host_crystal": {"primitive_cell_Å": ["3.2354 0.0000 0.0000", "-1.6177 2.8020 0.0000", "0.0000 0.0000 5.2115"], "supercell_matrices": {"72 sites": [[-1, -3, -1], [1, 3, -1], [3, 0, -1]]}}, "run_times": ["r²SCAN relaxation, force constants and local modes, in VASP, in the small cell (72 atoms): 5,103 s on 16 vCPUs (AMD EPYC).", "HSE06 relaxation and displacements, in VASP, in the small cell (72 atoms): 2,806 s on 32 vCPUs (AMD EPYC).", "PBEsol relaxation and displacements, in VASP, in the small cell (72 atoms): 682 s on 16 vCPUs (AMD EPYC).", "RPBE relaxation and displacements, in VASP, in the small cell (72 atoms): 859 s on 16 vCPUs (AMD EPYC).", "r²SCAN relaxation and displacements, in VASP, in the small cell, on a 2×2×2 k-mesh (72 atoms): 3,772 s on 16 vCPUs (Intel Xeon).", "r²SCAN single point at another spin, in VASP, in the small cell (72 atoms): 231 s on 16 vCPUs (AMD EPYC)."]}